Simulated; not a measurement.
{"subject": "a clean grain boundary", "material": "MoSi2 (C11b)", "boundary": "(214) twin boundary", "method": "Plane-wave PAW DFT in our DFT code, at 0 K, without vibrations or spin–orbit coupling. The cell is a periodic bicrystal of 126 atoms, with two equivalent boundaries about 12 Å apart. r²SCAN relaxed its atoms (to 0.01 eV/Å, from a shaken start in place of the program's test for saddles) and its third vector, with the other two held at r²SCAN's bulk lattice. The boundary's energy is the bicrystal's excess over the perfect crystal, on the same k-points in the plane. The work of separation is the energy to part one boundary into two faces in the same repeat, so it has no plastic work and no larger reconstruction. The faces are as the cut leaves them, and may keep part of the boundary. r²SCAN relaxed the faces on a coarser mesh, and their energy is on the bicrystal's. The values in PBEsol and RPBE are single points on r²SCAN's structures, scaled evenly to each method's own bulk volume. The bicrystal's mesh has 48 k-points, a Gaussian smearing of 0.15 eV is extrapolated to none, and the smooth cutoff's middle is 450 eV in r²SCAN, 450 eV in PBEsol and 450 eV in RPBE. The search for lower electronic states was on for these energies.", "search": "Potentials only proposed the structures. 667 trials, many with annealing, varied the grains' slide and the boundary's number of atoms, in one coincidence cell alone, at the crystal's own composition. Most ran on the learned potential NEP89, and the learned potential PET-MAD ranked the best. The first two searches, which were independent, ended on the same energy. r²SCAN relaxed 3 candidates, and this is the lowest that ended soundly, or the simplest within 0.003 J/m² plus 0.7% of it. The cut is the weakest that the potential found among 113 flat and wavy ones, with the two weakest compared in r²SCAN.", "lab_check": "Our energies of conducting compounds' boundaries have no lab check, as we found no usable measurement.", "our_tests": "These are of samples from all our crystals. Of 62 boundaries searched again, about three times as long and from other seeds, 4 fell by 3 to 5% in energy and no other by over 1%. In 30, grains 1.7 times as thick changed the energy by 1.3% on average (at most 6.5%), and the excess volume by 0.03 Å (10% of its mean). Relaxing 13 again, with no symmetry and the program's own tolerances and test for saddles, left 12 within 0.5%, while one grain of the other transformed. On six, VASP's r²SCAN was within 3% of our DFT code's in the work of separation, and in the energy within 4%, or 0.003 J/m² for a twin of 0.02.", "doubts": ["Its work of separation is an upper bound, as a larger repeat or a further search may find a weaker cut."], "geometry": {"relation": "The upper grain is the lower one turned by 180° about the boundary's normal.", "disorientation_deg": 80, "lower_grain's_directions": {"x": "[1-20]", "y": "[84-5]"}, "r²SCAN_lattice_constants_A": [3.202, 3.202, 7.818], "in_series": ["twins by 180° about the boundary's normal"]}, "boundary_energy_J_m2": {"r²SCAN": 2.157, "PBEsol": 2.091, "RPBE": 1.916}, "work_of_separation_J_m2": {"r²SCAN": 3.09, "PBEsol": 3.5, "RPBE": 2.64}, "agreement": "The methods agree on the sign of the boundary's energy, and span 11% of r²SCAN's value. The methods agree on the sign of the work of separation, and span 28% of r²SCAN's value.", "r²SCAN_form": {"about": "A bond joins unlike atoms within 3.28 Å, so any between like atoms go uncounted. An atom is disturbed if its nearest shells, of twelve or more atoms, lie, as a root mean square, over a tenth of the shortest bond from their places in either grain. A hole's radius is the distance from its middle to the nearest nucleus. Counts are for one boundary.", "excess_volume_A3_per_A2": 0.28, "repeat_in_coincidence_cells": 1, "repeat's_area_A2": 69.4, "the_boundary's_plane_is": "a mirror", "disturbed_atoms_per_nm2": 31.7, "net_bonds_missing_per_nm2": 11.5, "bonds_cut_in_separation_per_nm2": 21.6, "shortest_distances_A": {"bicrystal": {"Mo–Mo": 2.53, "Mo–Si": 2.4, "Si–Si": 2.21}, "bulk": {"Mo–Mo": 3.2, "Mo–Si": 2.6, "Si–Si": 2.58}}, "roomiest_hole's_radius_A": {"bicrystal": 2.28, "bulk": 1.73}}, "r²SCAN_sites": {"about": "The 12 most disturbed of the boundary's unlike sites, and then the bulk's.", "columns": ["element", "height_over_the_boundary_A", "in_each_repeat", "bonds", "shortest_bond_A", "mean_bond_A", "voronoi_volume_A3"], "rows": [["Si", 0.0, 1, 5, 2.43, 2.57, 13.5], ["Si", 0.0, 1, 3, 2.59, 2.61, 16.6], ["Si", 0.0, 1, 5, 2.54, 2.65, 14.0], ["Si", 0.0, 1, 5, 2.58, 2.69, 14.9], ["Mo", 0.0, 1, 10, 2.58, 2.77, 16.1], ["Mo", 0.0, 1, 10, 2.54, 2.59, 13.1], ["Si", 1.1, 2, 4, 2.4, 2.53, 13.6], ["Mo", 1.27, 2, 8, 2.46, 2.56, 13.4], ["Mo", 1.53, 2, 9, 2.56, 2.61, 14.0], ["Si", 1.68, 2, 4, 2.54, 2.67, 14.9], ["Si", 1.24, 2, 4, 2.56, 2.58, 13.5], ["Si", 1.88, 2, 5, 2.54, 2.68, 15.3], ["Mo", "bulk", null, 10, 2.6, 2.61, 13.3], ["Si", "bulk", null, 5, 2.6, 2.61, 13.4]]}, "r²SCAN_other_forms": [{"repeat_in_coincidence_cells": 1, "boundary_energy_J_m2": 2.225, "excess_volume_A3_per_A2": 0.3}, {"repeat_in_coincidence_cells": 1, "boundary_energy_J_m2": 2.33, "excess_volume_A3_per_A2": 0.24}], "r²SCAN_structure": {"about": "The relaxed bicrystal, in Cartesian Å. One boundary lies at z = 12.41, and the other at about 0.", "cell": [[7.159, 0.0, 0.0], [2.864, 9.692, 0.0], [0.0, 0.0, 24.823]], "atoms": ["Si 5.51 9.18 0.00", "Si 7.20 2.05 0.00", "Si 2.28 3.70 0.00", "Si 6.60 6.88 0.00", "Mo 5.00 0.72 0.00", "Mo 4.35 5.17 0.00", "Si 3.67 7.39 1.10", "Si 6.49 4.45 1.24", "Mo 8.61 5.90 1.27", "Si 4.32 2.95 1.32", "Mo 2.15 1.51 1.53", "Si 7.14 0.07 1.68", "Si 7.88 8.26 1.88", "Mo 5.75 6.71 2.27", "Si 3.60 5.24 2.43", "Si 1.45 3.77 2.55", "Mo 6.44 2.31 2.65", "Si 4.28 0.85 2.79", "Si 5.03 9.07 3.09", "Mo 2.86 7.63 3.35", "Si 7.87 6.12 3.60", "Si 5.73 4.61 3.74", "Mo 3.60 3.13 3.90", "Si 1.44 1.69 4.03", "Si 6.44 0.22 4.25", "Mo 7.17 8.45 4.44", "Si 5.01 6.99 4.70", "Si 2.87 5.46 4.89", "Mo 7.88 3.99 5.06", "Si 5.74 2.52 5.20", "Si 3.58 1.03 5.43", "Mo 4.29 9.28 5.63", "Si 9.29 7.82 5.84", "Si 7.15 6.32 6.04", "Mo 5.01 4.85 6.21", "Si 2.87 3.37 6.37", "Si 0.73 1.87 6.58", "Mo 5.73 0.42 6.78", "Si 6.44 8.66 6.98", "Si 4.29 7.17 7.22", "Mo 2.14 5.71 7.35", "Si 7.16 4.23 7.52", "Si 5.02 2.71 7.71", "Mo 2.86 1.24 7.97", "Si 3.58 9.48 8.16", "Si 8.59 8.00 8.38", "Mo 6.43 6.56 8.51", "Si 4.29 5.08 8.68", "Si 2.15 3.57 8.81", "Mo 7.16 2.07 9.06", "Si 5.00 0.62 9.32", "Si 5.74 8.84 9.63", "Mo 3.58 7.38 9.77", "Si 8.57 5.92 9.86", "Si 6.42 4.45 9.98", "Mo 4.28 2.98 10.14", "Si 2.15 1.43 10.53", "Si 2.88 9.62 10.73", "Mo 7.87 8.18 10.88", "Si 5.70 6.74 11.09", "Mo 1.41 3.79 11.15", "Si 3.54 5.24 11.17", "Si 6.35 2.30 11.31", "Si 4.51 0.51 12.41", "Si 2.82 7.64 12.41", "Si 7.74 6.00 12.41", "Si 3.42 2.81 12.41", "Mo 5.03 8.98 12.41", "Mo 5.68 4.52 12.41", "Si 6.35 2.30 13.52", "Si 3.54 5.24 13.65", "Mo 1.41 3.79 13.68", "Si 5.70 6.74 13.74", "Mo 7.87 8.18 13.94", "Si 2.88 9.62 14.09", "Si 2.15 1.43 14.30", "Mo 4.28 2.98 14.69", "Si 6.42 4.45 14.84", "Si 8.57 5.92 14.96", "Mo 3.58 7.38 15.06", "Si 5.74 8.84 15.20", "Si 5.00 0.62 15.50", "Mo 7.16 2.07 15.77", "Si 2.15 3.57 16.01", "Si 4.29 5.08 16.15", "Mo 6.43 6.56 16.31", "Si 8.59 8.00 16.44", "Si 3.58 9.48 16.66", "Mo 2.86 1.24 16.85", "Si 5.02 2.71 17.12", "Si 7.16 4.23 17.30", "Mo 2.14 5.71 17.48", "Si 4.29 7.17 17.61", "Si 6.44 8.66 17.84", "Mo 5.73 0.42 18.04", "Si 0.73 1.87 18.25", "Si 2.87 3.37 18.45", "Mo 5.01 4.85 18.62", "Si 7.15 6.32 18.78", "Si 9.29 7.82 18.99", "Mo 4.29 9.28 19.19", "Si 3.58 1.03 19.39", "Si 5.74 2.52 19.63", "Mo 7.88 3.99 19.76", "Si 2.87 5.46 19.94", "Si 5.01 6.99 20.12", "Mo 7.17 8.45 20.38", "Si 6.44 0.22 20.58", "Si 1.44 1.69 20.79", "Mo 3.60 3.13 20.92", "Si 5.73 4.61 21.09", "Si 7.87 6.12 21.22", "Mo 2.86 7.63 21.47", "Si 5.03 9.07 21.74", "Si 4.28 0.85 22.04", "Mo 6.44 2.31 22.18", "Si 1.45 3.77 22.27", "Si 3.60 5.24 22.39", "Mo 5.75 6.71 22.55", "Si 7.88 8.26 22.94", "Si 7.14 0.07 23.14", "Mo 2.15 1.51 23.29", "Si 4.32 2.95 23.50", "Mo 8.61 5.90 23.56", "Si 6.49 4.45 23.58", "Si 3.67 7.39 23.72"]}, "run_times": ["search for the boundary's low forms, on the learned potential NEP89 (in LAMMPS) and the learned potential PET-MAD, 2 runs: 635 to 827 s each on 16 vCPUs (AMD EPYC).", "r²SCAN relaxation of the bulk, in our DFT code (3 atoms): 138 s on 16 vCPUs (AMD EPYC).", "r²SCAN relaxation of one form of the boundary, with single points of it and of the perfect crystal, in our DFT code, 3 runs (126 atoms): 396 to 418 s each on 16 vCPUs (AMD EPYC).", "r²SCAN single points of the bicrystal and the perfect crystal, in our DFT code, 3 runs (126 atoms): 431 to 560 s each on 32 vCPUs (AMD EPYC).", "search for the weakest cut, on the learned potential PET-MAD (126 atoms): 101 s on 16 vCPUs (AMD EPYC).", "r²SCAN relaxation and single point of the cleaved cell, in our DFT code, 2 runs (126 atoms): 690 to 1,245 s each on 32 vCPUs (AMD EPYC).", "PBEsol relaxation of the bulk, in our DFT code (3 atoms): 99 s on 16 vCPUs (AMD EPYC).", "PBEsol single points of the bicrystal and the perfect crystal, in our DFT code (126 atoms): 378 s on 16 vCPUs (AMD EPYC).", "PBEsol single point of the cleaved cell, in our DFT code (126 atoms): 272 s on 32 vCPUs (AMD EPYC).", "RPBE relaxation of the bulk, in our DFT code (3 atoms): 151 s on 16 vCPUs (AMD EPYC).", "RPBE single points of the bicrystal and the perfect crystal, in our DFT code (126 atoms): 378 s on 16 vCPUs (AMD EPYC).", "RPBE single point of the cleaved cell, in our DFT code (126 atoms): 315 s on 32 vCPUs (AMD EPYC)."]}